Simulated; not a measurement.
{"material": "Pmc2₁ AlInN₂(100) [wurtzite (11-20)] on I4₁/a BaWO₄(001)", "family": "junctions of semiconductors and insulators", "design": {"substrate": "BaWO4", "film": "AlInN2", "fit": 1}, "method": "One abrupt interface between two stoichiometric slabs in vacuum, at 0 K, with the film strained to the substrate. Indices are on the axes of each space group's standard setting. Each crystal was relaxed beforehand in r²SCAN+rVV10 in VASP. The learned potential PET-MAD ranked its faces and endings, and with D3 chose the arrangement, and but for magnetic metals and some other magnets set the film's thinning and inner displacements and each slab's far face, which DFT holds as they are. r²SCAN+rVV10 in our DFT code (PAW, 480 eV, dipole correction) relaxed up to 6 Å on each side of the interface, and the same atoms of each slab alone, for up to three pairs of endings. The values are those of the pair with the highest work of separation less the cost of its two cuts, which is the potential's less what the bare slabs gain in DFT. Band edges are those of the unstrained bulk crystals in HSE06, plus any spin–orbit shift from r²SCAN in VASP, lined up by the atoms' potentials in each slab's middle, and followed to the interface along any field there.", "check_against_measurements": {"summary": "The valence offsets were compared with published measurements on 103 pairs, whatever face was measured, and the conduction offsets on 40, many of them derived from measured gaps. They were 0.91 and 0.93 eV off (root mean square). Half of the valence offsets were within 0.38 eV, but 19 missed by over 1 eV, and the worst by 3.9 eV. Sorted afterwards, those with a face that is said to be made neutral by a partly filled plane, or with a warning of a field, did no better than predicting no change, and those with a gap of over 6 eV were about 1.2 eV off. The work and the dipole are unchecked. About a fifth of the library was added after this comparison: most of its magnets, ordered alloys and semimetals, every crystal of over 24 atoms, and those with Pr, Nd or a noble gas.", "properties": {"valence offset": {"bar": "missed, with a mean error in a change of 0.92 eV, against a bar of 0.35 and 1.76 for predicting no change", "least_change_taken_as_resolved": "0.95 eV"}, "conduction offset": {"bar": "missed, with a mean error in a change of 0.70 eV, against a bar of 0.35 and 1.42 for predicting no change", "least_change_taken_as_resolved": "0.95 eV"}}}, "known_limit": "Our DFT code often warns that a k-mesh, which is shifted off Γ, lacks the crystal's symmetry. For 107 bulk crystals with that warning, the HSE06 gaps were within 0.1 eV of VASP's. Its effect on the slabs is untested.", "warnings": ["Under this face, AlInN₂'s ordered cell has planes with unlike shares of In and Al, where a random alloy's are alike. So its bare levels and the values belong to this ordering and ending, and needn't be the alloy's.", "AlInN₂ is a small ordered cell, which stands for a crystal whose mixed atoms are usually disordered. Its gap and band edges may differ from a random one's by a few tenths of an eV.", "Nothing tests how far the two crystals would react in time, or whether this interface could be grown. Other faces, endings or oxygen contents can give very different values."], "substrate": {"formula": "BaWO4", "space_group": "I4_1/a", "lattice_lengths_A": [5.609, 5.609, 12.56], "face": "(001)", "cells_in_the_ending": 1, "outer_planes_before_relaxing": "O₂, BaW at 1.0 Å, O₂ at 2.0 Å", "on_the_relaxed_bare_face": "each element's outermost atom lies at a depth of 0.0 Å for O, 0.9 Å for Ba and 1.0 Å for W", "hse06_gap_eV": 6.22, "r2scan_rvv10_gap_without_spin_orbit_coupling_eV": 5.19, "spin_orbit_coupling_included": true, "bare_ionisation_energy_eV": 8.03, "bare_electron_affinity_eV": 1.81}, "film": {"formula": "AlInN2", "space_group": "Pmc2_1", "lattice_lengths_A": [3.288, 5.762, 5.368], "face": "(100)", "cells_in_the_ending": 1, "outer_planes_before_relaxing": "Al₂N₂, In₂N₂ at 1.6 Å", "on_the_relaxed_bare_face": "each element's outermost atom lies at a depth of 0.0 Å for N, 0.3 Å for Al and 1.6 Å for In", "note": "The lattice lengths are the unstrained crystal's, and the bare levels the strained film's.", "hse06_gap_eV": 2.51, "r2scan_rvv10_gap_without_spin_orbit_coupling_eV": 1.75, "spin_orbit_coupling_included": true, "bare_ionisation_energy_eV": 6.76, "bare_electron_affinity_eV": 4.25}, "fit": "1 cell of AlInN₂(100) on 1 of BaWO₄(001), with [001] along [100], in 31.5 Å² and 84 atoms; the film is strained by +4.5% and −2.7% in the plane and −0.1% along its normal", "values": {"valence_offset_eV": 2.5, "conduction_offset_eV": -1.2, "work_of_separation_J_per_m2": 1.91, "shortest_distance_across_A": 1.85, "interface_dipole_eV": 1.23, "alignment": "straddling (type I), with the lower conduction edge in AlInN₂ and the higher valence edge in AlInN₂"}, "standard_errors": {}, "definitions": {"valence_offset_eV": "The film's valence edge less the substrate's.", "conduction_offset_eV": "The film's conduction edge less the substrate's.", "work_of_separation_J_per_m2": "The energy to part the interface into two relaxed slabs, with the film still strained.", "shortest_distance_across_A": "The shortest distance between an atom of the substrate and one of the film.", "interface_dipole_eV": "How far joining raises the film's levels against the substrate's, from where a common vacuum level puts them."}, "search": ["the learned potential PET-MAD, with D3's dispersion, relaxed 64 placings of 2 pairs of endings, and has a work of separation of 1.94 J/m² for this one", "BaWO₄ ends, before relaxing and in one cell of its face, in O₂, BaW at 1.0 Å, O₂ at 2.0 Å", "AlInN₂ ends, before relaxing and in one cell of its face, in Al₂N₂, In₂N₂ at 1.6 Å", "AlInN₂'s indices are on its ordered cell's axes, and its (100) is the (11-20) face of its parent wurtzite"], "other_endings": ["in the same DFT with AlInN₂ ending in In₂N₂, Al₂N₂ at 1.6 Å, which ranks 0.57 J/m² behind: valence offset +1.99 eV, conduction offset −1.71 eV, dipole −0.19 eV and work of separation 1.33 J/m², with a bare ionisation energy of 5.85 eV for AlInN₂ and In–O nearest across (its joined cell's furthest atom, of O, moved 1.18 Å)"], "bonding": "shortest distance across 1.85 Å (Al–O, the film's atom first); contacts within 1.17 times their covalent radii and 0.7 Å of both atoms' shortest: Al–O 6.4 per nm² at 1.85–1.87 Å, N–W 3.2 per nm² at 2.20 Å, N–Ba 3.2 per nm² at 2.61 Å", "structure": {"cell_A": [[5.609, 0.0, 0.0], [0.0, 5.609, 0.0], [0.0, 0.0, 50.4]], "symbols": "O O Ba W O O O O Ba W O O O O Ba W O O O O Ba W O O O O Ba W O O O O Ba W O O In In N N Al Al N N In In N N Al Al N N In In N N Al Al N N In In N N Al Al N N In In N N Al Al N N In In N N Al Al N N", "substrate_atoms": 36, "positions_from_the_learned_potential_A": [[1.21, 3.6, 6.67], [4.38, 2.01, 6.67], [2.81, 5.61, 7.59], [5.61, 2.8, 7.67], [4.8, 4.11, 8.62], [0.81, 1.49, 8.61], [3.53, 1.51, 9.74], [2.08, 4.1, 9.74], [0.0, 0.0, 10.73], [2.81, 2.8, 10.73], [1.51, 2.09, 11.73], [4.1, 3.52, 11.73], [4.1, 0.72, 12.87], [1.51, 4.89, 12.87], [0.0, 2.8, 13.87], [2.8, 0.0, 13.87], [2.09, 1.3, 14.87], [3.52, 4.31, 14.87], [0.72, 4.31, 16.01], [4.89, 1.3, 16.01], [2.8, 2.8, 17.01], [0.0, 0.0, 17.01], [4.31, 4.89, 18.01], [1.3, 0.72, 18.01], [1.3, 3.52, 19.15], [4.31, 2.09, 19.15], [2.82, 0.0, 20.17], [0.0, 2.8, 20.13], [4.92, 4.11, 21.12], [0.74, 1.51, 21.1], [3.48, 1.51, 22.41], [2.18, 3.87, 22.92], [5.59, 0.05, 23.19], [3.01, 2.57, 23.8], [2.13, 1.18, 24.66], [4.82, 2.8, 24.27], [4.64, 0.79, 43.69], [1.83, 2.55, 43.68], [2.58, 0.62, 43.73], [5.39, 2.72, 43.73], [1.97, 5.38, 42.18], [4.78, 3.57, 42.18], [0.05, 5.25, 42.2], [2.85, 3.71, 42.2], [4.74, 0.68, 40.52], [1.95, 2.66, 40.52], [2.52, 0.59, 40.51], [5.33, 2.75, 40.52], [1.95, 5.38, 38.88], [4.77, 3.57, 38.88], [0.02, 5.25, 38.88], [2.85, 3.71, 38.88], [4.73, 0.69, 37.24], [1.95, 2.67, 37.24], [2.51, 0.6, 37.24], [5.35, 2.75, 37.24], [1.95, 5.38, 35.6], [4.77, 3.57, 35.6], [0.02, 5.25, 35.6], [2.85, 3.71, 35.6], [4.73, 0.69, 33.96], [1.95, 2.67, 33.96], [2.51, 0.6, 33.96], [5.35, 2.75, 33.95], [1.95, 5.38, 32.31], [4.77, 3.57, 32.31], [0.02, 5.25, 32.31], [2.85, 3.71, 32.31], [4.73, 0.69, 30.67], [1.95, 2.67, 30.67], [2.51, 0.6, 30.67], [5.35, 2.75, 30.67], [1.95, 5.38, 29.05], [4.76, 3.58, 29.05], [0.02, 5.26, 29.03], [2.83, 3.71, 29.01], [4.76, 0.68, 27.34], [1.94, 2.69, 27.32], [2.56, 0.64, 27.47], [5.34, 2.72, 27.43], [1.92, 5.41, 25.91], [4.75, 3.66, 25.91], [0.09, 5.2, 25.79], [2.86, 3.78, 25.67]], "relaxed_positions_A": [[1.21, 3.6, 6.67], [4.38, 2.01, 6.67], [2.81, 5.61, 7.59], [5.61, 2.8, 7.67], [4.8, 4.11, 8.62], [0.81, 1.49, 8.61], [3.53, 1.51, 9.74], [2.08, 4.1, 9.74], [0.0, 0.0, 10.73], [2.81, 2.8, 10.73], [1.51, 2.09, 11.73], [4.1, 3.52, 11.73], [4.1, 0.72, 12.87], [1.51, 4.89, 12.87], [0.0, 2.8, 13.87], [2.8, 0.0, 13.87], [2.09, 1.3, 14.87], [3.52, 4.31, 14.87], [0.72, 4.31, 16.01], [4.89, 1.3, 16.01], [2.8, 2.8, 17.01], [0.0, 0.0, 17.01], [4.31, 4.89, 18.01], [1.3, 0.72, 18.01], [1.3, 3.52, 19.15], [4.31, 2.09, 19.15], [2.82, -0.0, 20.21], [0.0, 2.8, 20.14], [4.93, 4.11, 21.13], [0.74, 1.51, 21.1], [3.5, 1.53, 22.38], [2.17, 3.87, 22.89], [5.6, 0.06, 23.2], [3.01, 2.59, 23.78], [2.13, 1.19, 24.63], [4.83, 2.8, 24.24], [4.65, 0.78, 43.67], [1.85, 2.55, 43.67], [2.6, 0.62, 43.71], [5.41, 2.72, 43.72], [1.99, 5.38, 42.16], [4.8, 3.57, 42.17], [0.06, 5.24, 42.19], [2.87, 3.7, 42.19], [4.76, 0.68, 40.5], [1.96, 2.66, 40.5], [2.54, 0.59, 40.5], [5.35, 2.75, 40.5], [1.96, 5.38, 38.87], [4.79, 3.57, 38.87], [0.03, 5.25, 38.87], [2.86, 3.7, 38.87], [4.75, 0.68, 37.23], [1.97, 2.67, 37.23], [2.52, 0.6, 37.23], [5.36, 2.74, 37.22], [1.96, 5.38, 35.58], [4.79, 3.57, 35.58], [0.03, 5.25, 35.58], [2.86, 3.7, 35.58], [4.75, 0.68, 33.94], [1.97, 2.67, 33.94], [2.52, 0.6, 33.94], [5.36, 2.74, 33.94], [1.96, 5.38, 32.3], [4.79, 3.57, 32.3], [0.03, 5.25, 32.3], [2.86, 3.7, 32.3], [4.75, 0.68, 30.65], [1.97, 2.67, 30.65], [2.52, 0.6, 30.65], [5.36, 2.74, 30.65], [1.97, 5.38, 29.03], [4.78, 3.58, 29.03], [0.04, 5.25, 29.01], [2.85, 3.7, 28.98], [4.77, 0.67, 27.32], [1.95, 2.69, 27.29], [2.57, 0.63, 27.44], [5.35, 2.72, 27.41], [1.94, 5.42, 25.88], [4.76, 3.64, 25.88], [0.11, 5.19, 25.76], [2.88, 3.78, 25.62]], "largest_force_eV_per_A": 0.045}, "run_times": ["structure search with the learned potential PET-MAD and D3 (84 atoms): 239 s on 16 vCPUs (Intel Xeon).", "r²SCAN+rVV10 potentials and edges of a bulk crystal in our DFT code, 2 runs (8 to 12 atoms): 5 to 6 s each on 16 vCPUs (AMD EPYC).", "HSE06 band edges of a bulk crystal in our DFT code, 2 runs (8 to 12 atoms): 9 to 25 s each on 16 vCPUs (AMD EPYC, Intel Xeon).", "r²SCAN+rVV10 relaxation of a slab in our DFT code, 5 runs (36 to 84 atoms): 35 to 313 s each on 16 vCPUs (AMD EPYC).", "r²SCAN+rVV10 single point of a slab in our DFT code, 5 runs (36 to 84 atoms): 14 to 42 s each on 16 vCPUs (AMD EPYC)."]}